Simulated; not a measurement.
{"formula": "CrRu6Ga5", "space_group": "Immm", "property": "magnetic ordering temperature, exchange couplings and magnons", "method": {"name": "r²SCAN linear response, with a classical Monte Carlo", "program": "The DFT code and UppASD 6.0.2"}, "notes": ["The spins are turned slightly, with all the electrons free to relax, and the energy is mapped on E = −Σ J e·e over pairs of unit vectors, so a positive J favours parallel spins.", "The Curie–Weiss temperature is much rougher than an ordering temperature, and can have the wrong sign where couplings compete.", "A coupling's neighbours are the number of such pairs that an atom of its first site has, on average.", "An element's sites are numbered as they come in the structure.", "The remaining notes are on the crystal's structure and ground state.", "r²SCAN can give a metal moments that are too large, or that the real one lacks, and can choose the wrong order."], "caution": "Some of these results are doubtful; see the notes after them.", "structure": {"cell": {"a": 4.246, "b": 5.993, "c": 12.712}, "sites": [["Cr", "2a", 0, 0, 0], ["Ru", "4h", 0, 0.2427, 0.5], ["Ru", "8l", 0, 0.2533, 0.1683], ["Ga", "2d", 0.5, 0, 0.5], ["Ga", "4i", 0, 0, 0.3315], ["Ga", "4j", 0.5, 0, 0.159]], "relaxed_in": "r²SCAN", "starting_structure": "a guess, made by putting other elements into another crystal's structure, and relaxing or resizing it with learned potentials"}, "values": {"curie_temperature_K": 90, "mean_field_temperature_K": 112, "curie_weiss_temperature_K": 112, "model_keeps_the_order": true, "magnon_bandwidth_meV": 39, "mean_spins_by_hirshfeld_partitioning_μB": {"Cr": 2.51}, "chief_couplings": [{"pair": "Cr–Cr", "distance_Å": 4.25, "neighbours": 2, "J_meV": -0.47}, {"pair": "Cr–Cr", "distance_Å": 5.99, "neighbours": 2, "J_meV": 6.89}, {"pair": "Cr–Cr", "distance_Å": 7.34, "neighbours": 4, "J_meV": 1.23}, {"pair": "Cr–Cr", "distance_Å": 7.34, "neighbours": 8, "J_meV": 0.68}, {"pair": "Cr–Cr", "distance_Å": 9.48, "neighbours": 8, "J_meV": 0.2}, {"pair": "Cr–Cr", "distance_Å": 11.21, "neighbours": 8, "J_meV": 0.21}, {"pair": "Cr–Cr", "distance_Å": 12.72, "neighbours": 24, "J_meV": {"from": -0.04, "to": 0.11}}]}, "ground_state": {"method": "r²SCAN", "program": "dft", "energy_above_hull_meV_per_atom": 0, "magnetic_order": "ferromagnetic"}, "notes_on_the_results": {"notes": ["In this calculation it is a metal. The moments on Ru1 (0.23 μB) and Ru2 (0.28 μB) count as induced, and not as spins. Induced moments are by Hirshfeld's partitioning. The spins of Cr are given the atoms' own moments, by Hirshfeld's partitioning, since the DFT code's figure for the moment that turns with each is much smaller, or of the other sign. The magnons depend on that choice, and are rough.", "All of one atom's couplings add up to: Cr +28.9 meV. The model fades them out between 12 and 24 Å, and each sum is of the faded ones, though the chief couplings are given whole.", "In the model this order is stable against every small turn, so no spiral, canting or other order lies lower.", "The magnons are from linear spin-wave theory without anisotropy, and the stiffness D of ħω = Dq² is 566 meV Å², the geometric mean of three principal values that run from 350 to 1100. That is an exchange stiffness A of 1.3 pJ/m. The stiffness is for the crystal's own net moment, which is 0.38 times the sum of the model's spins. With the two so far apart, neither stiffness is given as a value. The higher magnons would be broadened by the electrons' spin flips.", "The response is on a k-mesh of 576 points, with a smearing of 0.1 eV.", "A metal's distant couplings converge slowly. In our test on 142 metals of up to 16 atoms, by the force theorem, a k-mesh 1.5 times as fine, with the couplings faded out by 36 Å, changed the mean-field temperature by a median 1%. It changed those stiffnesses and magnon speeds that we would give as values by a median 3%, and one in ten by over 14%, and it reversed the order's stability against small turns in 9 of the metals."]}, "run_times": {"this_property": ["r²SCAN single point (12 atoms, 120 k-points, spin-polarised, light settings): 21 s on 4 vCPUs (Intel Xeon).", "r²SCAN single point with exchange couplings (12 atoms, 576 k-points, spin-polarised): 12 min on 8 vCPUs (Intel Xeon).", "UppASD, classical Heisenberg Monte Carlo temperature scan with the model's ground state and spin waves (1 spin and 172 couplings per cell, supercells of some thousands of spins): 4.8 min on 2 vCPUs (AMD EPYC).", "Together these used 1.8 vCPU-hours."]}}